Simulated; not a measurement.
{"material": "Pm-3m TmMg(100) on Cmc2₁ K₂S₃(010)", "family": "metals on semiconductors and insulators", "design": {"substrate": "K2S3", "film": "TmMg", "fit": 1}, "method": "One abrupt interface between two stoichiometric slabs in vacuum, at 0 K, with the film strained to the substrate. Indices are on the axes of each space group's standard setting. Each crystal was relaxed beforehand in r²SCAN+rVV10 in VASP. The learned potential PET-MAD ranked its faces and endings, and with D3 chose the arrangement, and but for magnetic metals and some other magnets set the film's thinning and inner displacements and each slab's far face, which DFT holds as they are. r²SCAN+rVV10 in our DFT code (PAW, 480 eV, dipole correction) relaxed up to 6 Å on each side of the interface, and the same atoms of each slab alone, for up to three pairs of endings. The values are those of the pair with the highest work of separation less the cost of its two cuts, which is the potential's less what the bare slabs gain in DFT. Band edges are those of the unstrained bulk crystals in HSE06, plus any spin–orbit shift from r²SCAN in VASP, lined up by the atoms' potentials in each slab's middle, and followed to the interface along any field there.", "check_against_measurements": {"summary": "The barriers were compared with published measurements on 249 pairs, whatever face was measured and with a pair's two barriers related by its measured gap, and were 0.45 eV off for electrons and 0.53 for holes (root mean square), with the largest misses on wide gaps. Their differences between two substrates under one metal beat predicting none, though for electrons only narrowly without the gaps of over 5 eV, but those between two metals on one substrate didn't: they were 0.44 eV off against 0.38, though 70% of those measured at 0.2 eV or more had the right sign. The works were compared with those of 62 pairs, mostly from liquid drops on ceramics or glass and then raised by 28% (the median by which the solid metals' calculated surface energies exceed their liquids' measured surface tensions), and were 0.76 J/m² too high on average, most of all on nitrides, SiC and diamond, and their differences were worse than predicting none (1.04 against 0.54 J/m²). The dipole is unchecked. Where two metals' barriers were calculated to differ by 0.65 eV or more, the measured difference was typically a third of that, so a ranking of metals is the calculation's, and may not hold in real contacts. The 25 electron barriers that were calculated at 0.6 eV or less, with 1.5 eV or more for holes, were 0.5 eV too low on average. About a fifth of the library was added after this comparison: most of its magnets, ordered alloys and semimetals, every crystal of over 24 atoms, and those with Pr, Nd or a noble gas. Eleven electron barriers with those metals, seven of them Cr's, were then 0.77 eV off, or 0.43 without Cr on BN, which was 2.2 eV too low. Three more were stopped unfinished.", "properties": {"electron barrier": {"bar": "missed, with an error in a change of substrate of 0.63 eV, against a bar of 0.40 and 1.31 for predicting no change", "least_change_taken_as_resolved": "0.65 eV"}, "hole barrier": {"bar": "missed, with an error in a change of substrate of 0.80 eV, against a bar of 0.40 and 1.71 for predicting no change", "least_change_taken_as_resolved": "0.8 eV"}}, "failed": {"a barrier's change between two metals on one substrate": "an error of 0.44 eV, against a bar of 0.40 and 0.38 for predicting no change", "work of separation": "an error in a change of 1.04 J/m², against a bar of 0.45 and 0.54 for predicting no change"}}, "known_limit": "Against measurements of liquid metals on crystals with a gap, this method's works of separation did worse than predicting no change. They are those of ideal, clean faces, and can be many times the measured ones, above all on diamond, SiC and nitrides. Where our DFT code holds a lanthanide's 4f shell in the core, it uses pslibrary's PAW files with an added f projector. That projector was set by agreement with VASP, so a repeat in VASP isn't wholly independent.", "warnings": ["The 4f electrons of Tm are held in the core, as for a trivalent atom, by pslibrary's PAW files with an added f projector that was set by agreement with VASP.", "Nothing tests how far the two crystals would react in time, or whether this interface could be grown. Other faces, endings or oxygen contents can give very different values."], "caution": "Some of these results are doubtful; see the notes after them.", "substrate": {"formula": "K2S3", "space_group": "Cmc2_1", "lattice_lengths_A": [7.272, 9.871, 7.346], "face": "(010)", "cells_in_the_ending": 1, "outer_planes_before_relaxing": "S, S₂ at 0.5 Å, K₂ at 1.1 Å, K₂ at 2.9 Å", "on_the_relaxed_bare_face": "each element's outermost atom lies at a depth of 0.0 Å for S and 0.8 Å for K", "hse06_gap_eV": 2.37, "r2scan_rvv10_gap_without_spin_orbit_coupling_eV": 1.57, "spin_orbit_coupling_included": false, "bare_ionisation_energy_eV": 5.44, "bare_electron_affinity_eV": 3.07}, "film": {"formula": "TmMg", "space_group": "Pm-3m", "lattice_lengths_A": [3.736, 3.736, 3.736], "face": "(100)", "cells_in_the_ending": 1, "outer_planes_before_relaxing": "Tm, Mg at 1.9 Å", "on_the_relaxed_bare_face": "each element's outermost atom lies at a depth of 0.0 Å for Tm and 1.8 Å for Mg", "note": "The lattice lengths are the unstrained crystal's, and the bare levels the strained film's.", "bare_work_function_eV": 3.14}, "fit": "4 cells of TmMg(100) on 1 of K₂S₃(010), with [001] along [100], in 53.4 Å² and 72 atoms; the film is strained by −1.7% and −2.7% in the plane and +3.0% along its normal", "values": {"electron_barrier_eV": 1.18, "hole_barrier_eV": 1.19, "work_of_separation_J_per_m2": 3.57, "shortest_distance_across_A": 2.72, "interface_dipole_eV": -1.1}, "standard_errors": {}, "definitions": {"electron_barrier_eV": "The substrate's conduction edge less the Fermi level.", "hole_barrier_eV": "The Fermi level less the substrate's valence edge.", "work_of_separation_J_per_m2": "The energy to part the interface into two relaxed slabs, with the film still strained.", "shortest_distance_across_A": "The shortest distance between an atom of the substrate and one of the film.", "interface_dipole_eV": "How far joining raises the film's levels against the substrate's, from where a common vacuum level puts them."}, "search": ["the learned potential PET-MAD, with D3's dispersion, relaxed 32 placings of 4 pairs of endings, and has a work of separation of 3.62 J/m² for this one", "K₂S₃ ends, before relaxing and in one cell of its face, in S, S₂ at 0.5 Å, K₂ at 1.1 Å, K₂ at 2.9 Å", "TmMg ends, before relaxing and in one cell of its face, in Tm, Mg at 1.9 Å", "the potential has no spin, and was given Y in place of Tm"], "other_endings": ["in the same DFT with TmMg ending in Mg, Tm at 1.9 Å, which ranks 1.25 J/m² behind: electron barrier 0.30 eV, hole barrier 2.06 eV, dipole +0.13 eV and work of separation 2.35 J/m², with a bare work function of 3.50 eV for TmMg and Mg–S nearest across (its joined cell's furthest atom, of S, moved 3.24 Å; less sure, for charge in r²SCAN's own bands, a rearranged joined cell and the start of a reaction or of mixing)"], "bonding": "shortest distance across 2.72 Å (Tm–S, the film's atom first); contacts within 1.17 times their covalent radii and 0.7 Å of both atoms' shortest: Tm–S 22.5 per nm² at 2.72–2.77 Å, Mg–S 3.7 per nm² at 2.75–2.83 Å", "structure": {"cell_A": [[7.272, 0.0, 0.0], [0.0, 7.346, 0.0], [0.0, 0.0, 48.0]], "symbols": "S S S K K K K S S S S S S K K K K S S S S S S K K K K S S S S S S K K K K S S S Mg Tm Mg Tm Mg Tm Mg Tm Mg Tm Mg Tm Mg Tm Mg Tm Mg Tm Mg Tm Mg Tm Mg Tm Mg Tm Mg Tm Mg Tm Mg Tm", "substrate_atoms": 40, "positions_from_the_learned_potential_A": [[0.01, 2.17, 6.83], [1.71, 1.09, 7.37], [5.56, 1.12, 7.35], [7.27, 5.8, 7.64], [3.62, 3.39, 8.26], [3.64, 7.34, 9.68], [0.0, 2.01, 9.89], [5.59, 4.85, 10.32], [1.67, 4.85, 10.33], [7.27, 6.01, 10.79], [3.63, 2.37, 11.74], [5.3, 1.19, 12.19], [1.97, 1.19, 12.19], [3.64, 5.72, 12.74], [0.0, 3.68, 13.04], [0.0, 0.01, 14.51], [3.64, 2.04, 14.81], [1.97, 4.86, 15.35], [5.3, 4.86, 15.35], [3.64, 6.04, 15.81], [0.0, 2.36, 16.68], [1.66, 1.19, 17.13], [5.61, 1.19, 17.13], [0.0, 5.72, 17.68], [3.64, 3.68, 17.97], [3.64, 0.01, 19.44], [0.0, 2.04, 19.74], [5.61, 4.86, 20.29], [1.66, 4.86, 20.29], [7.27, 6.04, 20.78], [3.64, 2.43, 21.55], [5.31, 1.26, 22.09], [1.97, 1.23, 22.03], [3.66, 5.77, 22.57], [0.02, 3.63, 22.78], [0.03, 7.16, 23.86], [3.55, 2.12, 24.5], [4.15, 5.01, 26.38], [0.53, 5.07, 26.33], [0.58, 1.41, 26.53], [4.17, 5.06, 41.17], [2.35, 6.9, 39.11], [4.17, 5.06, 37.1], [2.35, 6.9, 35.13], [4.17, 5.06, 33.2], [2.35, 6.91, 31.22], [4.21, 5.09, 29.36], [2.38, 6.89, 27.32], [0.53, 5.06, 41.17], [5.98, 6.9, 39.11], [0.53, 5.06, 37.1], [5.99, 6.9, 35.13], [0.53, 5.06, 33.2], [5.97, 6.91, 31.28], [0.48, 5.13, 29.32], [5.95, 6.91, 27.29], [4.17, 1.39, 41.17], [2.35, 3.23, 39.11], [4.17, 1.39, 37.1], [2.35, 3.23, 35.13], [4.17, 1.39, 33.2], [2.34, 3.22, 31.21], [4.2, 1.37, 29.25], [2.32, 3.26, 27.49], [0.53, 1.39, 41.17], [5.98, 3.23, 39.11], [0.53, 1.39, 37.1], [5.99, 3.23, 35.13], [0.53, 1.39, 33.2], [5.99, 3.22, 31.22], [0.49, 1.33, 29.34], [5.98, 3.22, 27.32]], "relaxed_positions_A": [[0.01, 2.17, 6.83], [1.71, 1.09, 7.37], [5.56, 1.12, 7.35], [7.27, 5.8, 7.64], [3.62, 3.39, 8.26], [3.64, 7.34, 9.68], [0.0, 2.01, 9.89], [5.59, 4.85, 10.32], [1.67, 4.85, 10.33], [7.27, 6.01, 10.79], [3.63, 2.37, 11.74], [5.3, 1.19, 12.19], [1.97, 1.19, 12.19], [3.64, 5.72, 12.74], [0.0, 3.68, 13.04], [0.0, 0.01, 14.51], [3.64, 2.04, 14.81], [1.97, 4.86, 15.35], [5.3, 4.86, 15.35], [3.64, 6.04, 15.81], [0.0, 2.36, 16.68], [1.66, 1.19, 17.13], [5.61, 1.19, 17.13], [0.0, 5.72, 17.68], [3.64, 3.68, 17.97], [3.64, 0.01, 19.44], [0.0, 2.04, 19.74], [5.61, 4.86, 20.29], [1.66, 4.86, 20.29], [7.33, 6.11, 20.79], [3.78, 2.65, 21.36], [5.29, 1.36, 21.99], [1.79, 0.93, 21.99], [3.61, 5.78, 22.48], [0.08, 3.55, 22.64], [-0.22, 7.12, 23.76], [3.41, 2.02, 24.26], [4.0, 5.08, 26.29], [0.36, 5.12, 26.34], [0.4, 1.45, 26.41], [4.0, 5.11, 40.82], [2.18, 6.95, 38.76], [4.0, 5.11, 36.76], [2.18, 6.95, 34.78], [4.0, 5.11, 32.86], [2.19, 6.95, 30.97], [4.02, 5.11, 29.18], [2.19, 6.93, 27.24], [0.37, 5.11, 40.82], [5.82, 6.95, 38.76], [0.37, 5.11, 36.76], [5.82, 6.95, 34.78], [0.37, 5.11, 32.86], [5.82, 6.96, 30.98], [0.35, 5.13, 29.17], [5.81, 6.94, 27.25], [4.0, 1.44, 40.82], [2.18, 3.28, 38.76], [4.0, 1.44, 36.76], [2.18, 3.28, 34.78], [4.0, 1.44, 32.86], [2.18, 3.27, 30.98], [4.0, 1.44, 29.04], [2.16, 3.32, 27.31], [0.37, 1.44, 40.82], [5.82, 3.28, 38.76], [0.37, 1.44, 36.76], [5.82, 3.28, 34.78], [0.37, 1.44, 32.86], [5.82, 3.27, 30.97], [0.36, 1.43, 29.16], [5.83, 3.28, 27.23]], "largest_force_eV_per_A": 0.072}, "notes_on_the_results": {"warnings": ["The joined cell has rearranged, moving an atom of S in K₂S₃ by 4.9 Å, and another search could end elsewhere.", "The crystals have begun to react or mix, and the values include that. These atoms have lost at least half of their shortest bonds to their own crystal, and are bonded to the other: 3 S of K₂S₃ (from S to Tm)."]}, "run_times": ["structure search with the learned potential PET-MAD and D3 (72 atoms): 140 s on 16 vCPUs (AMD EPYC).", "r²SCAN+rVV10 potentials and edges of a bulk crystal in our DFT code (10 atoms): 6 s on 16 vCPUs (AMD EPYC).", "HSE06 band edges of a bulk crystal in our DFT code (10 atoms): 12 s on 16 vCPUs (AMD EPYC).", "r²SCAN+rVV10 relaxation of a slab in our DFT code, 5 runs (32 to 72 atoms): 50 to 458 s each on 16 vCPUs (Intel Xeon).", "r²SCAN+rVV10 single point of a slab in our DFT code, 5 runs (32 to 72 atoms): 35 to 291 s each on 16 vCPUs (AMD EPYC, Intel Xeon)."]}